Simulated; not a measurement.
{"formula": "GeCl2·2H2O", "space_group": "P2_1/c", "property": "Bader charges", "method": {"name": "r²SCAN+rVV10, with Bader's analysis of the density", "program": "our DFT code", "known_error": "In our tests on over 100 crystals, our DFT code's and VASP's mean charges of an element differed by 0.01 e in the median, and by about 0.3 e at most, in perchlorates, where our DFT code's match a calculation with all the electrons."}, "notes": ["A Bader charge is not an oxidation state: in a salt it's usually smaller, and in an alloy it also counts how the atoms share the space.", "Our own script averages the atoms' charges, and gives any maximum of the density on a bond between two like atoms of a non-metal or metalloid to those atoms.", "The remaining notes are on the crystal's structure and ground state.", "In a crystal of molecules, the gap in r²SCAN+rVV10 was typically 35 to 45% narrower than by G₀W₀ in our tests."], "values": {"mean_charges_e": {"Ge": 1.22, "O": -1.26, "H": 0.64, "Cl": -0.64}, "mean_basin_volumes_Å3": {"Ge": 21.2, "O": 16.1, "H": 1.7, "Cl": 30.8}}, "structure": {"cell": {"a": 8.785, "b": 7.078, "c": 8.767, "beta": 114.49}, "sites": [["Ge", "4e", 0.1429, 0.219, 0.4712], ["O", "4e", 0.393, 0.1829, 0.0821], ["O", "4e", 0.4257, 0.6898, 0.5931], ["H", "4e", 0.3313, 0.7252, 0.0405], ["H", "4e", 0.3929, 0.0423, 0.0925], ["H", "4e", 0.4553, 0.2052, 0.0102], ["H", "4e", 0.4855, 0.7354, 0.7086], ["Cl", "4e", 0.2035, 0.0021, 0.6917], ["Cl", "4e", 0.2235, 0.0065, 0.3181]], "relaxed_in": "r²SCAN+rVV10", "starting_structure": "a guess, made by putting other elements into another crystal's structure, and relaxing or resizing it with learned potentials"}, "ground_state": {"method": "r²SCAN+rVV10", "program": "our DFT code", "energy_above_hull_meV_per_atom": 0, "magnetic_order": "none"}, "run_times": {"this_property": ["Our DFT code, r²SCAN+rVV10 single point with Bader charges (36 atoms, 90 k-points): 24 s on 16 vCPUs (Intel Xeon)."]}}